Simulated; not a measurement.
{"material": "P6₃/mmc Ti₂AlN(0001) on Pnma YF₃(010)", "family": "metals on semiconductors and insulators", "design": {"substrate": "YF3", "film": "Ti2AlN", "fit": 1}, "method": "One abrupt interface between two stoichiometric slabs in vacuum, at 0 K, with the film strained to the substrate. Indices are on the axes of each space group's standard setting. Each crystal was relaxed beforehand in r²SCAN+rVV10 in VASP. The learned potential PET-MAD ranked its faces and endings, and with D3 chose the arrangement, and but for magnetic metals and some other magnets set the film's thinning and inner displacements and each slab's far face, which DFT holds as they are. r²SCAN+rVV10 in our DFT code (PAW, 480 eV, dipole correction) relaxed up to 6 Å on each side of the interface, and the same atoms of each slab alone, for up to three pairs of endings. The values are those of the pair with the highest work of separation less the cost of its two cuts, which is the potential's less what the bare slabs gain in DFT. Band edges are those of the unstrained bulk crystals in HSE06, plus any spin–orbit shift from r²SCAN in VASP, lined up by the atoms' potentials in each slab's middle, and followed to the interface along any field there.", "check_against_measurements": {"summary": "The barriers were compared with published measurements on 249 pairs, whatever face was measured and with a pair's two barriers related by its measured gap, and were 0.45 eV off for electrons and 0.53 for holes (root mean square), with the largest misses on wide gaps. Their differences between two substrates under one metal beat predicting none, though for electrons only narrowly without the gaps of over 5 eV, but those between two metals on one substrate didn't: they were 0.44 eV off against 0.38, though 70% of those measured at 0.2 eV or more had the right sign. The works were compared with those of 62 pairs, mostly from liquid drops on ceramics or glass and then raised by 28% (the median by which the solid metals' calculated surface energies exceed their liquids' measured surface tensions), and were 0.76 J/m² too high on average, most of all on nitrides, SiC and diamond, and their differences were worse than predicting none (1.04 against 0.54 J/m²). The dipole is unchecked. Where two metals' barriers were calculated to differ by 0.65 eV or more, the measured difference was typically a third of that, so a ranking of metals is the calculation's, and may not hold in real contacts. The 25 electron barriers that were calculated at 0.6 eV or less, with 1.5 eV or more for holes, were 0.5 eV too low on average. About a fifth of the library was added after this comparison: most of its magnets, ordered alloys and semimetals, every crystal of over 24 atoms, and those with Pr, Nd or a noble gas. Eleven electron barriers with those metals, seven of them Cr's, were then 0.77 eV off, or 0.43 without Cr on BN, which was 2.2 eV too low. Three more were stopped unfinished.", "properties": {"electron barrier": {"bar": "missed, with an error in a change of substrate of 0.63 eV, against a bar of 0.40 and 1.31 for predicting no change", "least_change_taken_as_resolved": "0.65 eV"}, "hole barrier": {"bar": "missed, with an error in a change of substrate of 0.80 eV, against a bar of 0.40 and 1.71 for predicting no change", "least_change_taken_as_resolved": "0.8 eV"}}, "failed": {"a barrier's change between two metals on one substrate": "an error of 0.44 eV, against a bar of 0.40 and 0.38 for predicting no change", "work of separation": "an error in a change of 1.04 J/m², against a bar of 0.45 and 0.54 for predicting no change"}}, "known_limit": "Against measurements of liquid metals on crystals with a gap, this method's works of separation did worse than predicting no change. They are those of ideal, clean faces, and can be many times the measured ones, above all on diamond, SiC and nitrides.", "warnings": ["Nothing tests how far the two crystals would react in time, or whether this interface could be grown. Other faces, endings or oxygen contents can give very different values."], "caution": "Some of these results are doubtful; see the notes after them.", "substrate": {"formula": "YF3", "space_group": "Pnma", "lattice_lengths_A": [6.37, 6.835, 4.34], "face": "(010)", "cells_in_the_ending": 1, "outer_planes_before_relaxing": "F₂, Y₂F₂ at 1.3 Å, F₂ at 2.6 Å", "on_the_relaxed_bare_face": "each element's outermost atom lies at a depth of 0.0 Å for F and 1.3 Å for Y", "hse06_gap_eV": 10.31, "r2scan_rvv10_gap_without_spin_orbit_coupling_eV": 8.72, "spin_orbit_coupling_included": true, "bare_ionisation_energy_eV": 10.79, "bare_electron_affinity_eV": 0.48}, "film": {"formula": "Ti2AlN", "space_group": "P6_3/mmc", "lattice_lengths_A": [2.975, 2.975, 13.605], "face": "(0001)", "cells_in_the_ending": 1, "outer_planes_before_relaxing": "Ti, N at 1.2 Å, Ti at 2.3 Å", "on_the_relaxed_bare_face": "each element's outermost atom lies at a depth of 0.0 Å for Ti, 1.1 Å for N and 4.6 Å for Al", "note": "The lattice lengths are the unstrained crystal's, and the bare levels the strained film's.", "bare_work_function_eV": 4.87}, "fit": "11 cells of Ti₂AlN(0001) on 3 of YF₃(010), with [5-4-10] along [101], in 82.9 Å² and 232 atoms; the film is strained by +0.7% and −2.3% in the plane and +0.6% along its normal", "values": {"electron_barrier_eV": 2.87, "hole_barrier_eV": 7.44, "work_of_separation_J_per_m2": 0.97, "shortest_distance_across_A": 2.07, "interface_dipole_eV": 1.52}, "standard_errors": {}, "definitions": {"electron_barrier_eV": "The substrate's conduction edge less the Fermi level.", "hole_barrier_eV": "The Fermi level less the substrate's valence edge.", "work_of_separation_J_per_m2": "The energy to part the interface into two relaxed slabs, with the film still strained.", "shortest_distance_across_A": "The shortest distance between an atom of the substrate and one of the film.", "interface_dipole_eV": "How far joining raises the film's levels against the substrate's, from where a common vacuum level puts them."}, "search": ["the learned potential PET-MAD, with D3's dispersion, relaxed 32 placings of 2 pairs of endings, and has a work of separation of 1.51 J/m² for this one", "YF₃ ends, before relaxing and in one cell of its face, in F₂, Y₂F₂ at 1.3 Å, F₂ at 2.6 Å", "Ti₂AlN ends, before relaxing and in one cell of its face, in Ti, N at 1.2 Å, Ti at 2.3 Å"], "other_endings": ["in the same DFT with Ti₂AlN ending in Al, Ti at 2.2 Å, which ranks 0.56 J/m² behind: electron barrier 2.83 eV, hole barrier 7.48 eV, dipole +0.74 eV and work of separation 0.43 J/m², with a bare work function of 4.06 eV for Ti₂AlN and Al–F nearest across (its joined cell's furthest atom, of F, moved 0.85 Å)"], "bonding": "shortest distance across 2.07 Å (Ti–F, the film's atom first); contacts within 1.17 times their covalent radii and 0.7 Å of both atoms' shortest: Ti–F 12.1 per nm² at 2.07–2.52 Å, Ti–Y 2.4 per nm² at 3.42–3.68 Å", "structure": {"cell_A": [[4.34, 6.37, 0.0], [-8.679, 6.37, 0.0], [0.0, 0.0, 46.08]], "symbols": "F F Y Y F F F F F F Y Y F F F F F F Y Y F F F F F F Y Y F F F F F F Y Y F F F F F F Y Y F F F F F F Y Y F F F F F F Y Y F F F F F F Y Y F F F F F F Y Y F F F F F F Y Y F F F F F F Y Y F F F F F F Y Y F F F F F F Y Y F F F F F F Y Y F F F F F F Y Y F F F F F F Y Y F F F F F F Y Y F F F F Al Ti N Ti Al Ti N Ti Al Ti N Ti Al Ti N Ti Al Ti N Ti Al Ti N Ti Al Ti N Ti Al Ti N Ti Al Ti N Ti Al Ti N Ti Al Ti N Ti Al Ti N Ti Al Ti N Ti Al Ti N Ti Al Ti N Ti Al Ti N Ti Al Ti N Ti Al Ti N Ti Al Ti N Ti Al Ti N Ti Al Ti N Ti Al Ti N Ti", "substrate_atoms": 144, "positions_from_the_learned_potential_A": [[-1.57, 10.56, 6.53], [-0.6, 7.38, 6.53], [-4.68, 5.56, 7.8], [-1.83, 8.74, 7.8], [-3.89, 9.69, 7.76], [-2.61, 6.5, 7.75], [-0.55, 7.42, 9.12], [-1.62, 10.61, 9.12], [-3.82, 11.7, 9.95], [-2.69, 8.51, 9.95], [-4.07, 7.21, 11.24], [-2.45, 10.39, 11.24], [-0.37, 9.42, 11.25], [-6.14, 6.23, 11.25], [-2.68, 8.5, 12.53], [-3.83, 11.68, 12.53], [-1.66, 10.61, 13.39], [-0.51, 7.43, 13.39], [-4.61, 5.54, 14.67], [-1.9, 8.72, 14.67], [-3.97, 9.69, 14.67], [-2.54, 6.5, 14.67], [-0.51, 7.43, 15.95], [-1.66, 10.61, 15.95], [-3.83, 11.68, 16.81], [-2.68, 8.5, 16.81], [-4.07, 7.2, 18.09], [-2.44, 10.39, 18.09], [-0.37, 9.42, 18.09], [-6.14, 6.24, 18.09], [-2.68, 8.5, 19.37], [-3.83, 11.68, 19.37], [-1.66, 10.61, 20.23], [-0.51, 7.43, 20.23], [-4.62, 5.54, 21.47], [-1.91, 8.67, 21.46], [-3.96, 9.67, 21.53], [-2.57, 6.49, 21.51], [-0.56, 7.32, 22.8], [-1.81, 10.65, 22.76], [-4.05, 11.66, 24.13], [-2.66, 8.41, 23.76], [-4.11, 7.1, 25.02], [-2.39, 10.33, 24.83], [-0.47, 9.29, 24.86], [-6.27, 6.31, 25.07], [-2.69, 8.4, 26.65], [-2.83, 10.96, 26.94], [2.77, 4.19, 6.53], [-4.94, 7.38, 6.53], [-4.68, 11.93, 7.8], [-6.17, 8.74, 7.8], [0.45, 3.32, 7.76], [-6.95, 6.5, 7.75], [-4.89, 7.42, 9.12], [2.72, 4.24, 9.12], [0.52, 5.33, 9.95], [-7.03, 8.51, 9.95], [0.27, 0.84, 11.24], [1.89, 4.02, 11.24], [-4.71, 9.42, 11.25], [2.54, 6.23, 11.25], [-7.02, 8.5, 12.53], [0.51, 5.31, 12.53], [2.68, 4.24, 13.39], [-4.85, 7.43, 13.39], [-4.61, 11.91, 14.67], [-6.24, 8.72, 14.67], [0.37, 3.32, 14.67], [-6.88, 6.5, 14.67], [-4.85, 7.43, 15.95], [2.68, 4.24, 15.95], [0.51, 5.31, 16.81], [-7.02, 8.5, 16.81], [0.27, 0.83, 18.09], [1.9, 4.02, 18.09], [-4.71, 9.42, 18.09], [2.54, 6.24, 18.09], [-7.02, 8.5, 19.37], [0.51, 5.31, 19.37], [2.68, 4.24, 20.23], [-4.85, 7.43, 20.23], [-4.58, 11.92, 21.44], [-6.24, 8.72, 21.49], [0.37, 3.3, 21.52], [-6.87, 6.5, 21.57], [-4.88, 7.42, 22.87], [2.79, 4.29, 22.74], [0.63, 5.26, 23.69], [-6.97, 8.71, 23.7], [0.33, 1.1, 24.97], [2.36, 4.31, 24.93], [-4.49, 9.37, 25.1], [2.56, 6.54, 24.97], [1.65, 2.6, 26.1], [0.75, 5.27, 26.2], [-1.57, 4.19, 6.53], [-0.6, 1.01, 6.53], [-0.34, 5.56, 7.8], [-1.83, 2.38, 7.8], [-3.89, 3.32, 7.76], [1.73, 6.5, 7.75], [-0.55, 1.05, 9.12], [-1.62, 4.24, 9.12], [-3.82, 5.33, 9.95], [-2.69, 2.14, 9.95], [0.27, 7.21, 11.24], [-2.45, 4.02, 11.24], [-0.37, 3.05, 11.25], [-1.8, 6.23, 11.25], [-2.68, 2.13, 12.53], [-3.83, 5.31, 12.53], [-1.66, 4.24, 13.39], [-0.51, 1.06, 13.39], [-0.27, 5.54, 14.67], [-1.9, 2.35, 14.67], [-3.97, 3.32, 14.67], [1.8, 6.5, 14.67], [-0.51, 1.06, 15.95], [-1.66, 4.24, 15.95], [-3.83, 5.31, 16.81], [-2.68, 2.13, 16.81], [0.27, 7.2, 18.09], [-2.44, 4.02, 18.09], [-0.37, 3.05, 18.09], [-1.8, 6.24, 18.09], [-2.68, 2.13, 19.37], [-3.83, 5.31, 19.37], [-1.66, 4.24, 20.23], [-0.51, 1.06, 20.23], [-0.24, 5.49, 21.48], [-1.91, 2.34, 21.49], [-4.02, 3.31, 21.57], [1.82, 6.5, 21.53], [-0.42, 1.04, 22.8], [-1.67, 4.24, 22.82], [-3.93, 5.28, 23.66], [-2.76, 2.1, 23.62], [0.22, 7.1, 24.91], [-2.59, 3.94, 24.92], [-0.62, 3.06, 25.12], [-1.92, 6.19, 25.1], [1.42, 8.45, 26.2], [-4.2, 5.05, 26.09], [-7.64, 7.54, 39.55], [-0.66, 0.98, 37.31], [-3.95, 12.38, 36.14], [-7.63, 7.56, 34.96], [-0.65, 1.0, 32.75], [-7.62, 7.56, 30.53], [-3.94, 12.37, 29.37], [-0.64, 0.96, 28.29], [0.65, 4.06, 39.55], [-1.06, 3.88, 37.31], [-0.0, 2.53, 36.14], [0.66, 4.08, 34.96], [-1.05, 3.9, 32.75], [0.66, 4.08, 30.5], [-0.0, 2.52, 29.37], [-1.11, 3.89, 28.24], [3.02, 5.8, 39.55], [1.31, 5.62, 37.31], [2.37, 4.27, 36.14], [3.02, 5.82, 34.96], [1.32, 5.63, 32.75], [3.02, 5.82, 30.54], [2.35, 4.26, 29.39], [1.32, 5.61, 28.14], [-2.11, 5.22, 39.55], [-3.82, 5.04, 37.31], [-2.76, 3.69, 36.14], [-2.1, 5.24, 34.96], [-3.81, 5.05, 32.75], [-2.11, 5.25, 30.53], [-2.76, 3.7, 29.38], [-3.8, 5.07, 28.1], [0.25, 6.96, 39.55], [-1.45, 6.78, 37.31], [-0.4, 5.43, 36.14], [0.26, 6.98, 34.96], [-1.44, 6.79, 32.75], [0.26, 6.97, 30.51], [-0.4, 5.42, 29.34], [-1.43, 6.77, 28.21], [-1.72, 2.33, 39.55], [0.92, 8.51, 37.31], [1.97, 7.17, 36.14], [-1.71, 2.34, 34.96], [0.93, 8.53, 32.75], [-1.71, 2.34, 30.53], [1.96, 7.16, 29.36], [0.91, 8.51, 28.14], [-4.88, 6.38, 39.55], [-6.58, 6.2, 37.31], [-5.52, 4.85, 36.14], [-4.87, 6.4, 34.96], [-6.57, 6.21, 32.75], [-4.87, 6.37, 30.53], [-5.53, 4.85, 29.34], [-6.56, 6.25, 28.19], [-2.51, 8.12, 39.55], [-4.21, 7.93, 37.31], [-3.16, 6.59, 36.14], [-2.5, 8.14, 34.96], [-4.2, 7.95, 32.75], [-2.5, 8.13, 30.54], [-3.16, 6.6, 29.38], [-4.23, 7.92, 28.28], [-4.48, 3.49, 39.55], [-1.84, 9.67, 37.31], [-0.79, 8.32, 36.14], [-4.47, 3.5, 34.96], [-1.83, 9.69, 32.75], [-4.45, 3.51, 30.52], [-0.78, 8.31, 29.4], [-1.81, 9.63, 28.29], [-5.27, 9.28, 39.55], [1.71, 2.72, 37.31], [-5.92, 7.75, 36.14], [-5.26, 9.29, 34.96], [1.72, 2.74, 32.75], [-5.25, 9.3, 30.53], [-5.92, 7.75, 29.4], [1.71, 2.68, 28.11], [-2.9, 11.01, 39.55], [-4.61, 10.83, 37.31], [-3.55, 9.48, 36.14], [-2.89, 11.03, 34.96], [-4.6, 10.84, 32.75], [-2.9, 11.04, 30.51], [-3.55, 9.5, 29.36], [-4.69, 10.85, 28.23]], "relaxed_positions_A": [[-1.57, 10.56, 6.53], [-0.6, 7.38, 6.53], [-4.68, 5.56, 7.8], [-1.83, 8.74, 7.8], [-3.89, 9.69, 7.76], [-2.61, 6.5, 7.75], [-0.55, 7.42, 9.12], [-1.62, 10.61, 9.12], [-3.82, 11.7, 9.95], [-2.69, 8.51, 9.95], [-4.07, 7.21, 11.24], [-2.45, 10.39, 11.24], [-0.37, 9.42, 11.25], [-6.14, 6.23, 11.25], [-2.68, 8.5, 12.53], [-3.83, 11.68, 12.53], [-1.66, 10.61, 13.39], [-0.51, 7.43, 13.39], [-4.61, 5.54, 14.67], [-1.9, 8.72, 14.67], [-3.97, 9.69, 14.67], [-2.54, 6.5, 14.67], [-0.51, 7.43, 15.95], [-1.66, 10.61, 15.95], [-3.83, 11.68, 16.81], [-2.68, 8.5, 16.81], [-4.07, 7.2, 18.09], [-2.44, 10.39, 18.09], [-0.37, 9.42, 18.09], [-6.14, 6.24, 18.09], [-2.68, 8.5, 19.37], [-3.83, 11.68, 19.37], [-1.66, 10.61, 20.23], [-0.51, 7.43, 20.23], [-4.62, 5.55, 21.49], [-1.9, 8.69, 21.5], [-3.96, 9.69, 21.52], [-2.58, 6.52, 21.48], [-0.57, 7.34, 22.79], [-1.8, 10.67, 22.74], [-4.04, 11.67, 24.04], [-2.68, 8.44, 23.71], [-4.13, 7.11, 25.05], [-2.38, 10.36, 24.82], [-0.5, 9.29, 24.77], [-6.28, 6.29, 24.96], [-2.7, 8.31, 26.71], [-2.78, 10.91, 26.93], [2.77, 4.19, 6.53], [-4.94, 7.38, 6.53], [-4.68, 11.93, 7.8], [-6.17, 8.74, 7.8], [0.45, 3.32, 7.76], [-6.95, 6.5, 7.75], [-4.89, 7.42, 9.12], [2.72, 4.24, 9.12], [0.52, 5.33, 9.95], [-7.03, 8.51, 9.95], [0.27, 0.84, 11.24], [1.89, 4.02, 11.24], [-4.71, 9.42, 11.25], [2.54, 6.23, 11.25], [-7.02, 8.5, 12.53], [0.51, 5.31, 12.53], [2.68, 4.24, 13.39], [-4.85, 7.43, 13.39], [-4.61, 11.91, 14.67], [-6.24, 8.72, 14.67], [0.37, 3.32, 14.67], [-6.88, 6.5, 14.67], [-4.85, 7.43, 15.95], [2.68, 4.24, 15.95], [0.51, 5.31, 16.81], [-7.02, 8.5, 16.81], [0.27, 0.83, 18.09], [1.9, 4.02, 18.09], [-4.71, 9.42, 18.09], [2.54, 6.24, 18.09], [-7.02, 8.5, 19.37], [0.51, 5.31, 19.37], [2.68, 4.24, 20.23], [-4.85, 7.43, 20.23], [-4.59, 11.94, 21.48], [-6.24, 8.73, 21.53], [0.37, 3.32, 21.5], [-6.88, 6.51, 21.53], [-4.88, 7.43, 22.82], [2.76, 4.3, 22.72], [0.6, 5.27, 23.66], [-6.97, 8.68, 23.68], [0.3, 1.1, 25.05], [2.35, 4.29, 24.91], [-4.48, 9.38, 25.05], [2.54, 6.53, 24.87], [1.66, 2.6, 26.08], [0.76, 5.23, 26.16], [-1.57, 4.19, 6.53], [-0.6, 1.01, 6.53], [-0.34, 5.56, 7.8], [-1.83, 2.38, 7.8], [-3.89, 3.32, 7.76], [1.73, 6.5, 7.75], [-0.55, 1.05, 9.12], [-1.62, 4.24, 9.12], [-3.82, 5.33, 9.95], [-2.69, 2.14, 9.95], [0.27, 7.21, 11.24], [-2.45, 4.02, 11.24], [-0.37, 3.05, 11.25], [-1.8, 6.23, 11.25], [-2.68, 2.13, 12.53], [-3.83, 5.31, 12.53], [-1.66, 4.24, 13.39], [-0.51, 1.06, 13.39], [-0.27, 5.54, 14.67], [-1.9, 2.35, 14.67], [-3.97, 3.32, 14.67], [1.8, 6.5, 14.67], [-0.51, 1.06, 15.95], [-1.66, 4.24, 15.95], [-3.83, 5.31, 16.81], [-2.68, 2.13, 16.81], [0.27, 7.2, 18.09], [-2.44, 4.02, 18.09], [-0.37, 3.05, 18.09], [-1.8, 6.24, 18.09], [-2.68, 2.13, 19.37], [-3.83, 5.31, 19.37], [-1.66, 4.24, 20.23], [-0.51, 1.06, 20.23], [-0.25, 5.51, 21.52], [-1.9, 2.36, 21.53], [-4.02, 3.32, 21.53], [1.81, 6.52, 21.5], [-0.44, 1.07, 22.77], [-1.68, 4.28, 22.78], [-3.93, 5.29, 23.63], [-2.77, 2.13, 23.58], [0.23, 7.11, 24.93], [-2.57, 3.98, 24.92], [-0.6, 3.07, 24.95], [-1.93, 6.23, 25.01], [1.43, 8.5, 26.14], [-4.21, 5.04, 26.04], [-7.62, 7.51, 39.6], [-0.64, 0.96, 37.37], [-3.93, 12.35, 36.19], [-7.61, 7.53, 35.02], [-0.63, 0.97, 32.81], [-7.6, 7.53, 30.57], [-3.92, 12.33, 29.42], [-0.64, 0.92, 28.33], [0.66, 4.04, 39.6], [-1.04, 3.85, 37.37], [0.02, 2.51, 36.19], [0.67, 4.06, 35.02], [-1.03, 3.87, 32.81], [0.67, 4.05, 30.54], [0.02, 2.49, 29.41], [-1.05, 3.82, 28.27], [3.03, 5.78, 39.6], [1.33, 5.59, 37.37], [2.38, 4.24, 36.19], [3.04, 5.79, 35.02], [1.34, 5.61, 32.81], [3.02, 5.78, 30.57], [2.35, 4.22, 29.39], [1.32, 5.54, 28.15], [-2.1, 5.2, 39.6], [-3.8, 5.01, 37.37], [-2.75, 3.67, 36.19], [-2.09, 5.21, 35.02], [-3.79, 5.03, 32.81], [-2.09, 5.22, 30.53], [-2.75, 3.66, 29.38], [-3.8, 5.0, 28.15], [0.27, 6.93, 39.6], [-1.43, 6.75, 37.37], [-0.38, 5.4, 36.19], [0.28, 6.95, 35.02], [-1.42, 6.76, 32.81], [0.28, 6.93, 30.52], [-0.38, 5.38, 29.34], [-1.44, 6.74, 28.23], [-1.7, 2.3, 39.6], [0.93, 8.49, 37.37], [1.99, 7.14, 36.19], [-1.69, 2.32, 35.02], [0.94, 8.5, 32.81], [-1.71, 2.3, 30.56], [1.95, 7.12, 29.36], [0.94, 8.49, 28.16], [-4.86, 6.35, 39.6], [-6.56, 6.17, 37.37], [-5.51, 4.82, 36.19], [-4.85, 6.37, 35.02], [-6.55, 6.19, 32.81], [-4.85, 6.34, 30.55], [-5.51, 4.81, 29.35], [-6.58, 6.21, 28.26], [-2.49, 8.09, 39.6], [-4.19, 7.91, 37.37], [-3.14, 6.56, 36.19], [-2.48, 8.11, 35.02], [-4.19, 7.92, 32.81], [-2.49, 8.1, 30.58], [-3.16, 6.55, 29.37], [-4.21, 7.9, 28.3], [-4.46, 3.46, 39.6], [-1.83, 9.64, 37.37], [-0.77, 8.3, 36.19], [-4.45, 3.48, 35.02], [-1.82, 9.66, 32.81], [-4.45, 3.47, 30.54], [-0.76, 8.26, 29.4], [-1.8, 9.58, 28.31], [-5.25, 9.25, 39.6], [1.72, 2.7, 37.37], [-5.9, 7.72, 36.19], [-5.24, 9.27, 35.02], [1.73, 2.71, 32.81], [-5.25, 9.26, 30.56], [-5.91, 7.73, 29.41], [1.73, 2.65, 28.16], [-2.89, 10.99, 39.6], [-4.59, 10.8, 37.37], [-3.54, 9.46, 36.19], [-2.88, 11.0, 35.02], [-4.58, 10.82, 32.81], [-2.87, 11.0, 30.58], [-3.53, 9.47, 29.38], [-4.64, 10.82, 28.3]], "largest_force_eV_per_A": 0.074}, "notes_on_the_results": {"warnings": ["The joined cell has rearranged, moving an atom of F in YF₃ by 1.5 Å, and another search could end elsewhere.", "The crystals have begun to react or mix, and the values include that. These atoms have lost at least half of their shortest bonds to their own crystal, and are bonded to the other: 1 F of YF₃ (from Y to Ti)."]}, "run_times": ["structure search with the learned potential PET-MAD and D3 (232 atoms): 391 s on 16 vCPUs (Intel Xeon).", "r²SCAN+rVV10 potentials and edges of a bulk crystal in our DFT code (16 atoms): 5 s on 16 vCPUs (AMD EPYC).", "HSE06 band edges of a bulk crystal in our DFT code (16 atoms): 9 s on 16 vCPUs (Intel Xeon).", "r²SCAN+rVV10 relaxation of a slab in our DFT code, 5 runs (88 to 232 atoms): 81 to 1,897 s each on 16 vCPUs (AMD EPYC, Intel Xeon).", "r²SCAN+rVV10 single point of a slab in our DFT code, 2 runs (232 atoms): 215 to 525 s each on 60 vCPUs (AMD EPYC, Intel Xeon).", "r²SCAN+rVV10 single point of a slab in our DFT code, 3 runs (88 to 144 atoms): 86 to 206 s each on 16 vCPUs (AMD EPYC, Intel Xeon)."]}